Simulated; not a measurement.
{"formula": "ScCmO4", "space_group": "P4/mmm", "property": "Bader charges", "method": {"name": "r²SCAN, with Bader's analysis of the density", "program": "our DFT code", "known_error": "In our tests on over 100 crystals, our DFT code's and VASP's mean charges of an element differed by 0.01 e in the median, and by about 0.3 e at most, in perchlorates, where our DFT code's match a calculation with all the electrons."}, "notes": ["A Bader charge is not an oxidation state: in a salt it's usually smaller, and in an alloy it also counts how the atoms share the space.", "Our own script averages the atoms' charges, and gives any maximum of the density on a bond between two like atoms of a non-metal or metalloid to those atoms.", "Electrons between the atoms, as in an electride, count as an atom's unless the density has a maximum there.", "The values leave out spin–orbit coupling.", "The remaining notes are on the crystal's structure and ground state.", "Nearly all the compounds of Cm from which the hull is built are copies of like elements' compounds, so a missing competing phase is likelier than usual.", "A partly filled 5f shell has several states in r²SCAN, and a calculation can end in one that is up to 0.1 eV per atom above the lowest, with another gap and another ranking of the magnetic orders.", "The ground state's moments on curium are the spins alone, without the orbital moments that spin–orbit coupling brings. The real moments on curium, and their order, may be quite different, or they may vanish.", "r²SCAN can choose the wrong magnetic order in a metal."], "caution": "The crystal's structure or ground state is in some doubt; see the notes after the results.", "values": {"mean_charges_e": {"Sc": 2.15, "Cm": 2.39, "O": -1.14}, "mean_basin_volumes_Å3": {"Sc": 8.4, "Cm": 14.0, "O": 11.9}}, "structure": {"cell": {"a": 3.683, "c": 5.168}, "sites": [["Sc", "1a", 0, 0, 0], ["Cm", "1d", 0.5, 0.5, 0.5], ["O", "4i", 0, 0.5, 0.2439]], "relaxed_in": "r²SCAN", "starting_structure": "a guess, made by putting other elements into a structure that a learned potential had relaxed, and scaling its cell"}, "ground_state": {"method": "r²SCAN", "program": "our DFT code", "energy_above_hull_meV_per_atom": 163, "magnetic_order": "ferromagnetic"}, "notes_on_the_results": {"notes": ["The remaining notes are on the crystal's structure and ground state.", "r²SCAN puts the filled 5f levels of curium too high and the empty ones too low, which can close a gap, and then makes its magnetic order unreliable. Such salts are usually insulators, so the real crystal may well have a gap."]}, "run_times": {"this_property": ["Our DFT code, r²SCAN single point with Bader charges (6 atoms, 1,568 k-points, spin-polarised): 80 s on 4 vCPUs (Intel Xeon)."]}}